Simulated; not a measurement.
{"material": "amorphous Si₄₀Y₄₀La₂₀ oxynitride with 19% N", "family": "silicate, aluminate and oxynitride glasses", "design": {"Al": 0, "Mg": 0, "Sr": 0, "La": 20, "Y": 40, "Sc": 0, "Ta": 0, "Ti": 0, "nitrogen": 19}, "nominal_atomic_percent": {"Si": 15.67, "Y": 15.67, "La": 7.83, "O": 49.27, "N": 11.56}, "method": "One small cell of this glass, which a learned potential quenched from the melt. r²SCAN in the DFT code relaxed the atoms without spin, in a cell whose volume the potential had set, and HSE06 was run on the result. A gap lies between a cell's highest filled and lowest empty levels at Γ, so tail and defect states count. The formation energy is from the elements' crystals and O₂ and N₂ molecules, with no correction. The quench is many orders of magnitude faster than any real melt's, and the glass has no hydrogen or pores, so a deposited film may be denser or lighter. This composition may crystallise, unmix or lose nitrogen when it is really melted.", "check_against_measurements": "None of these values has been checked against measurements.", "atoms_in_the_cell": {"La": 6, "N": 9, "O": 41, "Si": 13, "Y": 13}, "shows_crystalline_order": false, "formation_energy_ev_per_atom": -3.083, "r2scan_gap_ev": 3.706, "hse06_gap_ev": 4.597, "relaxation": {"converged": true, "steps": 7, "energy_change_ev": -0.132, "largest_force_left_ev_per_angstrom": 0.062}, "structure_from_the_learned_potential": {"cubic_cell_side_angstrom": 10.457, "positions_angstrom": {"La": [[0.289, 2.898, 8.298], [3.493, 2.205, 3.215], [6.355, 1.061, 5.578], [3.458, 6.233, 3.357], [7.671, 5.329, 0.823], [6.948, 3.652, 8.162]], "N": [[8.947, 4.823, 7.187], [3.957, 0.387, 4.804], [1.282, 4.618, 6.569], [5.289, 5.945, 5.054], [7.129, 1.239, 1.244], [5.303, 9.833, 10.254], [5.898, 8.663, 4.701], [3.498, 3.925, 4.958], [10.037, 6.917, 6.382]], "O": [[1.527, 7.36, 9.454], [5.249, 1.722, 8.526], [8.257, 1.343, 3.842], [8.014, 6.382, 3.092], [6.305, 9.899, 7.777], [4.977, 7.496, 7.275], [1.627, 1.963, 10.274], [8.805, 0.039, 9.811], [0.549, 9.445, 5.239], [7.39, 6.944, 6.267], [8.712, 8.066, 8.348], [3.518, 10.129, 8.392], [1.783, 7.278, 1.77], [2.115, 4.448, 9.173], [1.284, 7.144, 4.377], [2.57, 2.372, 7.218], [9.738, 4.698, 4.622], [5.519, 6.171, 1.74], [7.586, 7.865, 0.565], [6.156, 3.556, 5.858], [3.419, 4.781, 1.27], [4.334, 1.581, 0.984], [3.45, 8.622, 3.282], [4.442, 4.627, 7.463], [1.358, 2.342, 4.912], [2.117, 8.117, 6.755], [5.489, 10.053, 2.514], [1.111, 9.857, 0.56], [7.994, 1.658, 7.049], [0.373, 0.69, 7.676], [8.534, 2.787, 9.826], [0.768, 4.359, 2.327], [1.455, 1.05, 2.47], [5.471, 4.356, 10.181], [4.232, 6.769, 9.951], [8.032, 3.589, 2.628], [9.846, 1.501, 1.211], [9.681, 8.525, 2.395], [5.859, 2.323, 3.458], [9.792, 6.134, 0.675], [7.453, 6.007, 8.779]], "Si": [[0.954, 1.0, 0.904], [4.661, 5.536, 0.518], [2.198, 3.354, 5.917], [8.501, 1.382, 0.215], [10.24, 5.21, 6.138], [5.096, 0.104, 8.695], [0.827, 7.903, 5.789], [7.292, 2.111, 2.758], [4.789, 4.52, 5.873], [8.554, 6.575, 7.476], [5.798, 7.384, 5.868], [4.622, 9.539, 3.946], [5.534, 0.478, 1.072]], "Y": [[2.947, 8.73, 10.232], [8.907, 10.26, 7.639], [3.617, 2.885, 9.503], [1.258, 9.16, 3.025], [10.249, 2.72, 3.368], [6.392, 7.976, 9.11], [7.474, 4.989, 4.635], [2.234, 0.13, 6.557], [9.795, 8.271, 0.034], [10.235, 6.26, 2.954], [1.432, 5.499, 0.447], [2.857, 6.264, 7.869], [7.441, 8.423, 2.655]]}}, "structure_relaxed_by_dft": {"cubic_cell_side_angstrom": 10.457, "positions_angstrom": {"La": [[0.273, 2.876, 8.272], [3.498, 2.195, 3.21], [6.316, 1.099, 5.591], [3.478, 6.256, 3.371], [7.669, 5.324, 0.835], [6.939, 3.626, 8.187]], "N": [[8.929, 4.837, 7.147], [3.956, 0.37, 4.787], [1.297, 4.628, 6.57], [5.272, 5.94, 5.08], [7.111, 1.305, 1.238], [5.33, 9.835, 10.247], [5.889, 8.648, 4.692], [3.512, 3.896, 4.974], [10.04, 6.935, 6.329]], "O": [[1.506, 7.36, 9.434], [5.25, 1.708, 8.489], [8.219, 1.333, 3.853], [8.007, 6.38, 3.115], [6.321, 9.896, 7.761], [4.994, 7.487, 7.301], [1.6, 1.972, 10.27], [8.756, 0.044, 9.817], [0.601, 9.443, 5.227], [7.381, 6.955, 6.268], [8.717, 8.05, 8.349], [3.545, 10.096, 8.377], [1.789, 7.325, 1.716], [2.125, 4.456, 9.18], [1.314, 7.154, 4.325], [2.55, 2.351, 7.222], [9.773, 4.693, 4.619], [5.527, 6.176, 1.716], [7.59, 7.848, 0.582], [6.185, 3.572, 5.88], [3.398, 4.803, 1.32], [4.329, 1.564, 0.995], [3.485, 8.655, 3.162], [4.452, 4.6, 7.482], [1.343, 2.349, 4.924], [2.166, 8.048, 6.688], [5.553, 10.067, 2.523], [1.099, 9.867, 0.578], [8.018, 1.676, 7.054], [0.369, 0.656, 7.683], [8.564, 2.795, 9.831], [0.765, 4.37, 2.331], [1.44, 1.077, 2.466], [5.432, 4.337, 10.192], [4.186, 6.743, 9.963], [8.059, 3.592, 2.644], [9.832, 1.487, 1.215], [9.663, 8.537, 2.402], [5.847, 2.364, 3.45], [9.792, 6.143, 0.686], [7.442, 6.003, 8.793]], "Si": [[0.94, 1.009, 0.908], [4.637, 5.519, 0.528], [2.203, 3.348, 5.92], [8.49, 1.397, 0.22], [10.257, 5.233, 6.136], [5.111, 0.089, 8.686], [0.861, 7.894, 5.746], [7.289, 2.134, 2.774], [4.794, 4.505, 5.889], [8.531, 6.568, 7.481], [5.784, 7.386, 5.88], [4.636, 9.537, 3.915], [5.551, 0.475, 1.065]], "Y": [[2.91, 8.691, 10.292], [8.878, 10.271, 7.645], [3.601, 2.866, 9.472], [1.261, 9.175, 3.01], [10.259, 2.741, 3.375], [6.385, 7.971, 9.108], [7.514, 5.018, 4.726], [2.239, 0.105, 6.562], [9.763, 8.265, 0.052], [10.224, 6.272, 2.971], [1.43, 5.511, 0.449], [2.872, 6.239, 7.883], [7.434, 8.421, 2.663]]}}, "run_times": ["a learned potential's quench at 7 K/ps in LAMMPS, 4 melts to a run, 4 runs (401 to 403 atoms): 4,401 to 4,454 s each on 4 vCPUs (AMD EPYC).", "a learned potential's quench of 6 small cells in LAMMPS (79 atoms): 160 s on 4 vCPUs (Intel Xeon).", "r²SCAN relaxation, 6 runs (79 to 82 atoms): 29 to 52 s each on 16 vCPUs (AMD EPYC).", "r²SCAN single point, 6 runs (79 to 82 atoms): 8 to 13 s each on 16 vCPUs (AMD EPYC, Intel Xeon).", "HSE06 single point, 6 runs (79 to 82 atoms): 15 to 26 s each on 16 vCPUs (AMD EPYC)."]}